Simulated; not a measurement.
{"property": "segregation of a dopant, solute or vacancy to a planar fault", "host": "GaSb", "host_structure": "zinc-blende", "fault": "intrinsic stacking fault on (1 1 1)", "guest": "Si on a site of Ga, at a charge of +1", "series": ["Guests on sites of Ga at the intrinsic stacking fault on (1 1 1) in zinc-blende GaSb"], "definition": "A segregation energy is that of the cell with the guest at a site, less that with it at the reference, 13.7 Å from the fault's middle. A negative one means that the fault binds the guest. The cell has a uniform background of opposite charge, and no free carriers. The record is for this charge alone, which needn't be the stable one. The fault is polar: in r²SCAN an electron's potential energy steps by −0.018 eV across it, as the height rises towards the cation face. So a positive guest lies 0.018 eV higher anywhere above the fault, until free carriers screen the step. Its energies are shifted to count from the crystal on the other side, with the repeated cell's own field taken out. Every method takes r²SCAN's step, so they agree more than they otherwise would.", "method": "r²SCAN, with plane waves and PAW, in a fixed periodic cell of 192 sites, in which the faults lie 28 Å apart and the guest 15.0 Å from its images. The learned potential PET-MAD, which knows no charge, relaxed 20 starts, with the guest or its neighbours pushed off each site. r²SCAN relaxed every atom, from each ideal site, shaken and without symmetry. The plane waves faded out smoothly about a cutoff of 360 eV, with Gaussian smearing of 0.01 eV, and energies are taken to zero width. The k-mesh was 2×2×1, shifted off Γ. The DFT code's search for lower electronic states ran on each final structure, and included magnetic ones. HSE06 and PBEsol repeated the main sites as single points on r²SCAN's structures, at 300 and 300 eV. The structures were scaled by 0.997 for PBEsol, which brings the pure host to that functional's own volume. There is no spin–orbit coupling, and no vibration or temperature. Neighbours are listed out to 3.24 Å, or to 1.22 times the nearest one's distance if that is more.", "known_errors": "No segregation energy has been checked against a measurement. Wider or longer cells moved ten guests' energies by 0.003 eV (3%) on average, and at most by 0.019. A search with about three times the starts, and harder shakes, changed one of 32 cases drawn at random by over 0.01 eV: an interstitial H, by 0.08. None of those guests had a lone pair.", "segregation_energy_on_the_site_nearest_the_fault's_middle_eV": {"r2SCAN": -0.007, "HSE06": -0.002, "PBEsol": -0.011}, "agreement": "A method is within 0.01 of zero, so the sign is unsure. They span 0.009, or 135% of their mean size.", "sites": [{"height_ang": 0.45, "segregation_energy_eV": {"r2SCAN": -0.007, "HSE06": -0.002, "PBEsol": -0.011}, "r2SCAN": {"without_the_guest": {"stacking": "hexagonal", "neighbours_ang": "3 Sb at 2.658, 1 Sb at 2.669", "bader_charge_e": 0.38}, "neighbours_ang": "3 Sb at 2.624, 1 Sb at 2.638", "move_off_the_site_ang": 0.0, "bader_charge_e": 0.17, "gap_on_a_mesh_that_misses_the_band_edges_eV": 1.02}}, {"height_ang": -3.12, "segregation_energy_eV": {"r2SCAN": 0.001, "HSE06": 0.005, "PBEsol": -0.002}, "r2SCAN": {"without_the_guest": {"stacking": "hexagonal", "neighbours_ang": "3 Sb at 2.656, 1 Sb at 2.670", "bader_charge_e": 0.38}, "neighbours_ang": "3 Sb at 2.626, 1 Sb at 2.639", "move_off_the_site_ang": 0.0, "bader_charge_e": 0.17, "gap_on_a_mesh_that_misses_the_band_edges_eV": 1.02}}, {"height_ang": 4.0, "segregation_energy_eV": {"r2SCAN": 0.003}, "r2SCAN": {"without_the_guest": {"stacking": "cubic", "neighbours_ang": "4 Sb at 2.656", "bader_charge_e": 0.38}, "neighbours_ang": "4 Sb at 2.623", "move_off_the_site_ang": 0.0, "bader_charge_e": 0.17, "gap_on_a_mesh_that_misses_the_band_edges_eV": 0.99}}, {"height_ang": 11.08, "segregation_energy_eV": {"r2SCAN": 0.018}, "r2SCAN": {"without_the_guest": {"stacking": "cubic", "neighbours_ang": "4 Sb at 2.655", "bader_charge_e": 0.38}, "neighbours_ang": "4 Sb at 2.625", "move_off_the_site_ang": 0.01, "bader_charge_e": 0.17, "gap_on_a_mesh_that_misses_the_band_edges_eV": 0.95}}, {"height_ang": -13.74, "role": "the reference", "stands_at_eV": 0.0, "r2SCAN": {"without_the_guest": {"stacking": "cubic", "neighbours_ang": "4 Sb at 2.655", "bader_charge_e": 0.38}, "neighbours_ang": "4 Sb at 2.625", "move_off_the_site_ang": 0.0, "bader_charge_e": 0.17, "gap_on_a_mesh_that_misses_the_band_edges_eV": 0.95}}], "clean_fault_r2SCAN": {"energy_mJ_per_m2": 48.8, "expansion_along_the_normal_ang": 0.031, "volume_for_each_site_ang3": 28.86}, "perfect_crystal_r2SCAN": {"space_group": "F-43m (216)", "unstrained_cell_to_which_the_indices_refer": {"a_ang": 6.132, "b_ang": 6.132, "c_ang": 6.132, "alpha": 90.0, "beta": 90.0, "gamma": 90.0}, "bulk_modulus_at_fixed_shape_and_sites_GPa": 54, "unstrained_gap_eV": 0.42}, "structures_r2SCAN": {"about": "The atoms are those nearest the guest, in Å from it, with z along the fault's normal.", "cell_ang": [[13.009, -7.511, 0.0], [0.0, 15.021, 0.0], [0.0, 0.0, 28.356]], "at_a_height_of_0.45_ang": ["Si 0.000 0.000 0.000", "Sb -2.139 -1.236 -0.880", "Sb 0.001 2.472 -0.879", "Sb 2.141 -1.236 -0.879", "Sb 0.005 0.002 2.638", "Ga -4.335 0.030 0.024", "Ga 2.195 3.740 0.024", "Ga 4.336 0.030 0.025", "Ga -2.141 -3.771 0.025", "Ga 2.142 -3.771 0.025", "Ga -2.194 3.741 0.025", "Ga -2.184 -1.262 3.544", "Ga 0.004 2.531 3.545", "Ga 2.194 -1.262 3.545", "Ga -2.152 -1.242 -3.582", "Ga 0.001 2.486 -3.580", "Ga 2.153 -1.242 -3.581", "Sb 0.000 0.000 -4.483"], "at_the_reference": ["Si 0.000 0.000 0.000", "Sb -0.001 -0.001 2.624", "Sb 2.143 1.238 -0.877", "Sb -0.001 -2.475 -0.877", "Sb -2.144 1.237 -0.878", "Ga 4.337 -0.028 0.019", "Ga 2.144 3.771 0.019", "Ga -2.193 -3.743 0.019", "Ga 2.189 -1.264 3.526", "Ga 0.000 -2.477 -3.562", "Ga 2.193 -3.743 0.019", "Ga -4.338 -0.027 0.019", "Ga 0.000 2.528 3.525", "Ga -2.145 3.770 0.018", "Ga 2.146 1.239 -3.562", "Ga -2.191 -1.265 3.526", "Ga -2.146 1.239 -3.563"]}, "run_times": ["r²SCAN relaxation of the perfect crystal, in the DFT code (2 atoms): 9 s on 8 vCPUs (AMD EPYC).", "r²SCAN relaxation of a fault, with single points of it and of the perfect crystal, in the DFT code, 2 runs (16 to 28 atoms): 70 to 165 s each on 16 vCPUs (AMD EPYC).", "a search of a guest's sites and forms on the learned potential PET-MAD (192 atoms): 68 s on 16 vCPUs (AMD EPYC).", "r²SCAN runs of the wide cell without a guest, in the DFT code, 2 runs (192 atoms): 79 to 234 s each on 16 vCPUs (AMD EPYC, AMD EPYC 9755).", "r²SCAN relaxation and single point of a guest at one site, in the DFT code, 5 runs (192 atoms): 417 to 636 s each on 16 vCPUs (AMD EPYC, Intel Xeon).", "HSE06 single points on r²SCAN's structures, in the DFT code (192 atoms): 2,125 s on 32 vCPUs (AMD EPYC).", "PBEsol search for the perfect crystal's volume, in the DFT code (2 atoms): 5 s on 8 vCPUs (AMD EPYC).", "PBEsol single points on r²SCAN's structures, in the DFT code, 3 runs (192 atoms): 399 to 502 s each on 16 vCPUs (Intel Xeon 6975P-C)."]}